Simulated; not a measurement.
{"property": "the binding of an adsorbed atom to a step, and its effect on the step's energy", "crystal": "fcc Cu", "terrace": "(111)", "step": "the B step (close-packed, with a triangular microfacet)", "guest": "Se", "series": ["Adsorbed atoms at the B step (close-packed, with a triangular microfacet) on Cu(111), by the guest", "Se adsorbed at steps, by the surface and its step"], "method": "Plane-wave PAW DFT in VASP 6.6.1, in r²SCAN+rVV10, PBEsol and RPBE, with the datasets Cu and Se (made for PBE), a cutoff of 400 eV and 0.3 eV of first-order Methfessel–Paxton smearing, from which the energies are extrapolated to none. In rVV10, b is 11.95. PBEsol relaxed the atoms, keeping their symmetry, until no force passed 0.018 eV/Å, with rough real-space projectors and 8 k-points in the whole zone. Each method's energy is a single point on that structure, stretched to the method's own bulk lattice, on 18 k-points in PBEsol and as dense a mesh in the others. The runs have no spin. There is no spin–orbit, zero-point or thermal term. No reconstruction was tried, though some real faces and edges have one. The slab is a (332) vicinal face of 81 atoms, about 5 layers thick with its lowest 39 atoms held, whose terraces are 11.7 Å wide. It has one guest in each 7.6 Å along the steps. All sites share that cell and k-mesh, and the single points have a dipole correction.", "definitions": "The guest was relaxed from 4 hollow, bridge and top sites in the terrace's middle, and from 6 at the step: the hollows beside its edge or its foot, which is the lower terrace's first bare row, and the edge's bridges and tops. Of those starts, 2 were stopped after at most 15 steps, while still moving and over 0.5 eV above the lowest at the same place. Starts that ended alike are listed once, and one that slid to a repeat of a terrace's site nearer to a step is left out, though it can lie lower. Up to three sites at each place, within 0.3 eV of its lowest, then had each method's single point. No vibrations were calculated, so some sites may be saddles. Sites under the surface, at kinks or in place of a host's atom weren't tried, and may lie lower. The binding is the lowest energy in the terrace's middle less the lowest at the step, so a positive one means that the guest gathers at steps. The ratio of occupancies is the Boltzmann factor of that alone, for dilute guests in equilibrium. The change in the step's energy is for moving one guest from the terraces to each 7.6 Å of step. Distances are PBEsol's, with the edge and the terrace's plane taken at the unrelaxed sites, and neighbours' coordinates are along the step, across it towards the lower terrace, and up from the terrace. A change in the work function is from the clean slab's, is converged only to about 0.04 eV, and is left out where a run's density hadn't settled enough for that.", "known_errors": "This method missed our check against 30 observations of whether a guest gathers at steps, which asked it to beat always guessing steps. The sign of r²SCAN+rVV10's binding was right in 27 of the 29 that it was run on, and PBEsol's and RPBE's in 28 of 30, exactly as many as by that guess. Every wrong sign was that of a binding within about 0.06 eV of zero, and r²SCAN+rVV10's for Fe in Pt compared unlike magnetic states. The test is weak: only two of the observed guests stay on terraces, several were seen as rows and not as single atoms, and it doesn't test the binding's size. Those counts are for our usual k-mesh. On a denser one, r²SCAN+rVV10's binding of S on Cu(100) goes from just under zero to 0.02 eV, which makes that sign wrong too. The cell's size is the largest numerical error that we found. In PBEsol tests of guests on Cu, Mo and Ru, terraces about 1.5 times as wide moved the binding by 0.01 to 0.12 eV, which is 5 to 40% of those over 0.1 eV. From five to seven layers, that of Cu in Mo ranged from 0.30 to 0.35 eV. From five to eight, that of In in Cu fell from 0.13 to 0.09 eV, though on a denser k-mesh only from 0.11 to 0.10. Denser meshes moved four guests' bindings by at most 0.02 eV (17%), but that of S on a thinner slab of Cu(100) from 0.03 to 0.06 eV. For 40 guests on Cu and Ag that we chose for their sensitivity to the mesh, one 1.4 times as dense each way as our usual one moved the bindings by a median of 0.03 eV and by at most 0.05 eV, and those over 0.1 eV by 4 to 30%. On Al, a mesh 1.7 times as dense each way as our usual one moved them by up to 0.05 eV, which took that of Ag from 0.25 to 0.20 eV (20%). Relaxing in each method moved those of In and O on Cu, which have no spin, by under 0.01 eV (5%). In r²SCAN+rVV10 it lowered that of Mo in Cu, whose moment differs between methods, by 0.03 eV (19%). Randomly moved starts found no lower site in four cases.", "binding_to_the_step_eV": {"r²SCAN+rVV10": 0.36, "PBEsol": 0.38}, "lowest_at_the_step": {"r²SCAN+rVV10": "site 3", "PBEsol": "site 3", "RPBE": "site 4, or site 3, within 0.05 eV"}, "check_of_the_k_mesh": "On the relaxations' mesh, which is about 1.5 times as coarse each way, PBEsol's binding changes by +32 meV (8%), and its energies relative to the terrace by up to 75 meV.", "log10_of_the_ratio_of_the_best_step_site's_occupancy_to_the_best_terrace_site's": {"25 °C": {"r²SCAN+rVV10": 6.1, "PBEsol": 6.4, "RPBE": 3.6}, "200 °C": {"r²SCAN+rVV10": 3.8, "PBEsol": 4.1, "RPBE": 2.3}, "400 °C": {"r²SCAN+rVV10": 2.7, "PBEsol": 2.9, "RPBE": 1.6}}, "change_in_the_step's_energy_at_this_coverage_meV_per_ang": {"r²SCAN+rVV10": -47, "PBEsol": -50, "RPBE": -28}, "clean_step_energy_from_thicker_slabs_meV_per_ang": {"r²SCAN+rVV10": 125, "PBEsol": 119, "RPBE": 84}, "sites": [{"site": 1, "place": "on the terrace, in an fcc hollow", "nearest_atoms": "3 Cu of the terrace at 2.32 to 2.33 Å", "above_the_terrace's_plane_ang": 1.74, "energy_relative_to_the_lowest_on_the_terrace_eV": {"r²SCAN+rVV10": 0.0, "PBEsol": 0.0, "RPBE": 0.0}, "change_in_the_work_function_eV": {"PBEsol": 0.11}, "neighbours_from_the_guest_ang": ["Cu 0.00 -1.53 -1.75", "Cu 1.33 0.78 -1.75", "Cu -1.33 0.78 -1.75"]}, {"site": 2, "place": "on the terrace, in an hcp hollow", "nearest_atoms": "3 Cu of the terrace at 2.33 Å", "above_the_terrace's_plane_ang": 1.76, "energy_relative_to_the_lowest_on_the_terrace_eV": {"r²SCAN+rVV10": 0.01, "PBEsol": 0.01, "RPBE": 0.01}, "change_in_the_work_function_eV": {"PBEsol": 0.11}}, {"site": 3, "place": "at the step", "nearest_atoms": "2 Cu of the edge at 2.43 Å, 1 Cu of the foot at 2.48 Å and 2 Cu of the terrace at 2.50 Å", "beyond_the_edge_ang": 2.04, "above_the_edge_ang": -0.05, "energy_relative_to_the_lowest_on_the_terrace_eV": {"r²SCAN+rVV10": -0.36, "PBEsol": -0.38}, "neighbours_from_the_guest_ang": ["Cu 1.29 -2.06 -0.05", "Cu -1.29 -2.06 -0.05", "Cu 0.00 -1.30 -2.11", "Cu 1.28 0.92 -1.94", "Cu -1.28 0.92 -1.94"]}, {"site": 4, "place": "at the step, in an fcc hollow", "nearest_atoms": "2 Cu of the edge at 2.31 Å and 1 Cu of the terrace at 2.34 Å", "beyond_the_edge_ang": -0.68, "above_the_edge_ang": 1.69, "change_in_the_work_function_eV": {"PBEsol": 0.27}}, {"site": 5, "place": "at the step, in an hcp hollow", "nearest_atoms": "1 Cu of the edge at 2.29 Å and 2 Cu of the terrace at 2.36 Å", "beyond_the_edge_ang": -1.22, "above_the_edge_ang": 1.71, "energy_above_this_place's_lowest_in_the_relaxations_eV": {"PBEsol": 0.4}}, {"site": 6, "place": "at the step", "nearest_atoms": "1 Cu of the edge at 2.27 Å, 1 Cu of the terrace at 2.31 Å and 2 Cu of the foot at 2.64 Å", "beyond_the_edge_ang": 2.04, "above_the_edge_ang": -0.05, "energy_above_this_place's_lowest_in_the_relaxations_eV": {"PBEsol": 0.44}}, {"site": 7, "place": "at the step", "nearest_atoms": "2 Cu of the edge at 2.24 Å", "beyond_the_edge_ang": 0.87, "above_the_edge_ang": 1.48, "energy_above_this_place's_lowest_in_the_relaxations_eV": {"PBEsol": 0.89}}], "clean_slab_in_PBEsol": {"work_function_eV": 4.74, "atom_of_the_terrace": {"neighbours_within_3.0_ang": 9, "filled_d_states'_centre_relative_to_the_Fermi_level_eV": -2.63}, "atom_of_the_foot": {"neighbours_within_3.0_ang": 11, "filled_d_states'_centre_relative_to_the_Fermi_level_eV": -2.85}, "atom_of_the_edge": {"neighbours_within_3.0_ang": 7, "filled_d_states'_centre_relative_to_the_Fermi_level_eV": -2.46}}, "bulk_lattices_ang": {"r²SCAN+rVV10": {"a": 3.571}, "PBEsol": {"a": 3.57}, "RPBE": {"a": 3.677}}, "run_times": ["r²SCAN+rVV10 fit of a bulk lattice, in VASP (1 atoms): 269 s on 16 vCPUs (AMD EPYC).", "PBEsol fit of a bulk lattice, in VASP (1 atoms): 50 s on 16 vCPUs (AMD EPYC).", "RPBE fit of a bulk lattice, in VASP (1 atoms): 55 s on 16 vCPUs (AMD EPYC).", "PBEsol relaxation of a slab, in VASP (27 atoms): 444 s on 16 vCPUs (AMD EPYC).", "PBEsol relaxation of a slab, in VASP, 8 runs (82 atoms): 768 to 2,281 s each on 32 vCPUs (AMD EPYC).", "PBEsol relaxation of a slab, in VASP, which ended unfinished, 4 runs (82 atoms): 1,585 to 2,366 s each on 32 vCPUs (AMD EPYC).", "PBEsol single point of a slab, in VASP, 6 runs (81 to 82 atoms): 619 to 3,317 s each on 32 vCPUs (AMD EPYC, Intel Xeon).", "r²SCAN+rVV10 single point of a slab, in VASP, 4 runs (82 atoms): 1,361 to 1,738 s each on 32 vCPUs (AMD EPYC).", "RPBE single point of a slab, in VASP, 4 runs (82 atoms): 842 to 911 s each on 32 vCPUs (AMD EPYC, Intel Xeon)."]}